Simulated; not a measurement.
{"formula": "Ta5GaP2", "space_group": "I4/mcm", "property": "Bader charges", "method": {"name": "r²SCAN, with Bader's analysis of the density", "program": "our DFT code", "known_error": "In our tests on over 100 crystals, our DFT code's and VASP's mean charges of an element differed by 0.01 e in the median, and by about 0.3 e at most, in perchlorates, where our DFT code's match a calculation with all the electrons."}, "notes": ["A Bader charge is not an oxidation state: in a salt it's usually smaller, and in an alloy it also counts how the atoms share the space.", "Our own script averages the atoms' charges, and gives any maximum of the density on a bond between two like atoms of a non-metal or metalloid to those atoms.", "Electrons between the atoms, as in an electride, count as an atom's unless the density has a maximum there.", "The values leave out spin–orbit coupling."], "structure": {"cell": {"a": 6.584, "c": 11.579}, "sites": [["Ta", "4c", 0, 0, 0], ["Ta", "16l", 0.1562, 0.6562, 0.1455], ["Ga", "4a", 0, 0, 0.25], ["P", "8h", 0.36, 0.86, 0]], "relaxed_in": "r²SCAN", "starting_structure": "a guess, made by putting other elements into another crystal's structure, and relaxing or resizing it with learned potentials"}, "values": {"mean_charges_e": {"Ta": 0.85, "Ga": -1.08, "P": -1.58}, "mean_basin_volumes_Å3": {"Ta": 15.2, "Ga": 17.3, "P": 16.0}}, "ground_state": {"method": "r²SCAN", "program": "our DFT code", "energy_above_hull_meV_per_atom": 13, "magnetic_order": "none"}, "run_times": {"this_property": ["Our DFT code, r²SCAN single point with Bader charges (16 atoms, 432 k-points): 17 s on 16 vCPUs (AMD EPYC)."]}}